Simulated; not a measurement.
{"formula": "ZrP2Se7", "space_group": "Fddd", "property": "Bader charges", "method": {"name": "r²SCAN+rVV10, with Bader's analysis of the density", "program": "our DFT code", "known_error": "In our tests on over 100 crystals, our DFT code's and VASP's mean charges of an element differed by 0.01 e in the median, and by about 0.3 e at most, in perchlorates, where our DFT code's match a calculation with all the electrons."}, "notes": ["Sites are numbered by element in the order of the structure's list, and are given only where an element's atoms differ by 0.05 e or more.", "A Bader charge is not an oxidation state: in a salt it's usually smaller, and in an alloy it also counts how the atoms share the space.", "Our own script averages the atoms' charges, and gives any maximum of the density on a bond between two like atoms of a non-metal or metalloid to those atoms.", "The remaining notes are on the crystal's structure and ground state.", "The gap in r²SCAN+rVV10 is typically 20 to 30% too narrow, by our tests."], "values": {"mean_charges_e": {"Zr": 1.99, "P": 0.49, "Se": -0.42}, "charges_of_unlike_sites_e": {"Se1": -0.18, "Se2": -0.45, "Se3": -0.52, "Se4": -0.42}, "mean_basin_volumes_Å3": {"Zr": 13.7, "P": 14.8, "Se": 31.1}}, "structure": {"origin_choice": 2, "cell": {"a": 8.99, "b": 15.552, "c": 31.516}, "sites": [["Zr", "16g", 0.125, 0.125, 0.0163], ["P", "32h", 0.1193, 0.3186, 0.0683], ["Se", "16f", 0.125, 0.4084, 0.125], ["Se", "32h", 0.0355, 0.2872, 0.4225], ["Se", "32h", 0.0794, 0.0027, 0.9486], ["Se", "32h", 0.0861, 0.3425, 0.7347]], "relaxed_in": "r²SCAN+rVV10", "starting_structure": "a guess, made by putting other elements into another crystal's structure, and relaxing or resizing it with learned potentials"}, "ground_state": {"method": "r²SCAN+rVV10", "program": "our DFT code", "energy_above_hull_meV_per_atom": 5, "magnetic_order": "none"}, "notes_on_the_results": {"notes": ["The basins leave out 5% of the cell, where the density is under 0.001 electrons per bohr³."]}, "run_times": {"this_property": ["Our DFT code, r²SCAN+rVV10 single point with Bader charges (40 atoms, 48 k-points): 40 s on 16 vCPUs (AMD EPYC)."]}}